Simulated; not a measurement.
{"formula": "Mn2Ta9S6", "space_group": "P-62m", "property": "Bader charges", "method": {"name": "r²SCAN, with Bader's analysis of the density", "program": "our DFT code", "known_error": "In our tests on over 100 crystals, our DFT code's and VASP's mean charges of an element differed by 0.01 e in the median, and by about 0.3 e at most, in perchlorates, where our DFT code's match a calculation with all the electrons."}, "notes": ["Sites are numbered by element in the order of the structure's list, and are given only where an element's atoms differ by 0.05 e or more.", "A Bader charge is not an oxidation state: in a salt it's usually smaller, and in an alloy it also counts how the atoms share the space.", "Our own script averages the atoms' charges, and gives any maximum of the density on a bond between two like atoms of a non-metal or metalloid to those atoms.", "Electrons between the atoms, as in an electride, count as an atom's unless the density has a maximum there.", "The values leave out spin–orbit coupling.", "The remaining notes are on the crystal's structure and ground state.", "r²SCAN can give a metal moments that are too large, or that the real one lacks, and can choose the wrong order."], "values": {"mean_charges_e": {"Mn": -1.13, "Ta": 1.02, "S": -1.15}, "charges_of_unlike_sites_e": {"Ta1": 0.97, "Ta2": 1.05}, "mean_basin_volumes_Å3": {"Mn": 14.9, "Ta": 15.0, "S": 22.1}}, "structure": {"cell": {"a": 10.389, "c": 3.277}, "sites": [["Mn", "2c", "1/3", "2/3", 0], ["Ta", "3f", 0.4597, 0, 0], ["Ta", "6k", 0.1986, 0.7367, 0.5], ["S", "3f", 0.7067, 0, 0], ["S", "3g", 0.2779, 0, 0.5]], "relaxed_in": "r²SCAN", "starting_structure": "a guess, made by putting other elements into another crystal's structure, and relaxing or resizing it with learned potentials"}, "ground_state": {"method": "r²SCAN", "program": "our DFT code", "energy_above_hull_meV_per_atom": 35, "magnetic_order": "antiferromagnetic"}, "notes_on_the_results": {"notes": ["The basins leave out 3% of the cell, where the density is under 0.001 electrons per bohr³."]}, "run_times": {"this_property": ["Our DFT code, r²SCAN single point with Bader charges (34 atoms, 270 k-points, spin-polarised): 14 min on 16 vCPUs (AMD EPYC)."]}}